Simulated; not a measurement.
{"formula": "Sc12Pd6Bi", "space_group": "Im-3", "property": "plasma frequency and Fermi velocity", "method": {"name": "r²SCAN", "program": "The DFT code and BoltzTraP2 26.3.1", "known_error": "In our tests on 28 metals, its plasma frequencies missed the measured ones by 13% in the median and were mostly too high, most of all in the magnets Fe and FeSn, at 1.7 and 2.6 times the measured."}, "notes": ["BoltzTraP2 interpolated the bands from 213 irreducible k-points. The sums over the Fermi surface are at 300 K, without spin–orbit coupling. The plasma frequency is Drude's, unscreened. All electrons are taken to have one mean free path λ, which isn't calculated. Correlations that make electrons heavier are left out."], "structure": {"cell": {"a": 9.326}, "sites": [["Sc", "24g", 0, 0.1857, 0.295], ["Pd", "12e", 0.1425, 0, 0.5], ["Bi", "2a", 0, 0, 0]], "relaxed_in": "r²SCAN", "starting_structure": "a guess, made by putting other elements into a known structure and scaling its cell"}, "values": {"plasma_frequency_eV": 1.68, "rms_fermi_velocity_1e5_m_per_s": 2.26, "resistivity_times_mean_free_path_1e-16_ohm_m2": 43.1}, "ground_state": {"method": "r²SCAN", "program": "dft", "energy_above_hull_meV_per_atom": 76, "magnetic_order": "none"}, "notes_on_the_results": {"notes": ["On their own k-mesh, these sums have 0.45 states per eV and atom at the Fermi level."]}, "run_times": {"this_property": ["r²SCAN single point with band energies, 7 runs (19 atoms, 5×5×5 k-mesh): from 9 s (bands at 83 k-points) to 66 s (bands at 320 k-points) on 16 vCPUs, summing to 3.7 min.", "BoltzTraP2, band interpolation and Boltzmann transport, 4 runs (19 atoms, 10 bands): from 2 s (18 irreducible k-points) to 3 s (213 irreducible k-points) on 4 vCPUs (AMD EPYC), summing to 10 s.", "Together these used 60 vCPU-minutes."]}}